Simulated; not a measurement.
{"formula": "Ba2Bi2Si4O13", "space_group": "C2/c", "property": "Bader charges", "method": {"name": "r²SCAN, with Bader's analysis of the density", "program": "our DFT code", "known_error": "In our tests on over 100 crystals, our DFT code's and VASP's mean charges of an element differed by 0.01 e in the median, and by about 0.3 e at most, in perchlorates, where our DFT code's match a calculation with all the electrons."}, "notes": ["Sites are numbered by element in the order of the structure's list, and are given only where an element's atoms differ by 0.05 e or more.", "A Bader charge is not an oxidation state: in a salt it's usually smaller, and in an alloy it also counts how the atoms share the space.", "Our own script averages the atoms' charges, and gives any maximum of the density on a bond between two like atoms of a non-metal or metalloid to those atoms.", "The values leave out spin–orbit coupling.", "The remaining notes are on the crystal's structure and ground state.", "With spin–orbit coupling a gap in r²SCAN is usually too narrow, so it needn't be nearer the real one than the gap without."], "caution": "The crystal's structure or ground state is in some doubt; see the notes after the results.", "structure": {"cell": {"a": 13.244, "b": 5.481, "c": 17.111, "beta": 102.69}, "sites": [["Ba", "8f", 0.1763, 0.0057, 0.3273], ["Bi", "8f", 0.1205, 0.0425, 0.0777], ["Si", "8f", 0.061, 0.4435, 0.6793], ["Si", "8f", 0.1318, 0.4673, 0.4516], ["O", "4e", 0, 0.6308, 0.25], ["O", "8f", 0.0248, 0.391, 0.9044], ["O", "8f", 0.1052, 0.2819, 0.1897], ["O", "8f", 0.1083, 0.1783, 0.4555], ["O", "8f", 0.152, 0.2449, 0.6844], ["O", "8f", 0.1694, 0.4073, 0.0381], ["O", "8f", 0.2124, 0.4946, 0.8915]], "relaxed_in": "r²SCAN", "starting_structure": "a guess, made by putting other elements into another crystal's structure, and relaxing or resizing it with learned potentials"}, "values": {"mean_charges_e": {"Ba": 1.67, "Bi": 2.03, "Si": 3.31, "O": -1.59}, "charges_of_unlike_sites_e": {"O1": -1.71, "O2": -1.7, "O3": -1.58, "O4": -1.57, "O5": -1.57, "O6": -1.55, "O7": -1.51}, "mean_basin_volumes_Å3": {"Ba": 24.6, "Bi": 18.4, "Si": 2.8, "O": 15.8}}, "ground_state": {"method": "r²SCAN", "program": "our DFT code", "energy_above_hull_meV_per_atom": 0, "magnetic_order": "none"}, "notes_on_the_results": {"notes": ["The remaining notes are on the crystal's structure and ground state.", "The ground state's band edges weren't searched for again with spin–orbit coupling, so its gap with that may be too wide.", "Without spin–orbit coupling, a wide gap in r²SCAN of an oxide of Bi is typically within about 10% of the measured edge of absorption."]}, "run_times": {"this_property": ["Our DFT code, r²SCAN single point with Bader charges (42 atoms, 80 k-points): 27 s on 16 vCPUs (AMD EPYC)."]}}